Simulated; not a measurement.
{"subject": "Segregation of Nb to the Σ3 (112)[1-10] symmetric tilt boundary of Mo (bcc)", "series": ["Guests at the Σ3 (112)[1-10] symmetric tilt boundary of Mo (bcc), in which the guest changes", "Nb at the grain boundaries of Mo (bcc), in which the boundary changes", "Nb at the Σ3 (112)[1-10] symmetric tilt boundary of bcc metals, in which the host changes"], "method": "Plane-wave PAW r²SCAN, at a cutoff of 450 eV, with no spin–orbit coupling, zero-point energy or entropy. The periodic cell has 120 sites and one guest for every 0.73 nm² of the boundary, 8.9 Å from its images. Its size is fixed, and its second boundary, whose atoms are held, is 12.9 Å away. The learned potential PET-MAD proposed forms at the boundary from 18 starts. r²SCAN relaxed 3 of those forms, mostly the likeliest to be lowest. The perfect crystal, in a cell of 128 sites, was searched likewise. The starts had the guest both on sites and in holes, and an atom that it replaces goes to the perfect crystal. A guest beside a vacancy wasn't tried, and a large one may lie lower there. Relaxations ran to 0.015 eV/Å, looser than the program's default, on 6 k-points with a Gaussian smearing of 0.25 eV. Each energy is a single point on 30 k-points, at a smearing of 0.15 eV, with a search for lower electronic states, extrapolated to no smearing. In those the program solves a few k-points and interpolates to the rest, which isn't its default, and the search's trials take a coarser mesh. The other cells' meshes are about as dense. The other methods are such single points on r²SCAN's lowest structures, scaled to their own volume of Mo: PBEsol (300 eV, lengths × 0.9932) and RPBE (300 eV, lengths × 1.008). Neighbours are an element's atoms up to 1.25 times as far as its nearest. A segregation energy is a form's energy less that of the guest's lowest form in the perfect crystal, so a negative one means that the boundary binds it. Whether the guest would dissolve or precipitate isn't tested.", "known_errors": "In our tests on 14 cases in metals, twice the area moved the lowest segregation energy by 0.04 eV on average (6% of the mean size, and at most 0.20 eV), and the change in the work of separation by 0.05 eV on average (5% of the mean size, and at most 0.39 eV). Harder searches on other potentials found a form over 0.05 eV lower, in the bulk or at the boundary, in none of 40 random cases, and on the faces in 1 of 40.", "lab_check": "This sort missed its lab check, of segregation energies in metals. Differences between guests' enthalpies in one metal were off by 0.43 eV, or 139% of their measured size. The median of three of our higher-energy boundaries stood for a polycrystal. Ours is the lowest site's energy at 0 K, while a measurement is made hot, and averages over many sites.", "clean_boundary": {"method": "r²SCAN", "crystal": "bcc", "sigma": 3, "disorientation_deg": 60.0, "energy_J_m2": 0.627, "excess_volume_A": 0.07, "work_of_separation_J_m2": 5.64, "roomiest_hole_radius_A": 1.95, "roomiest_hole_radius_in_the_bulk_A": 1.76, "repeat_in_coincidence_cells": 1, "found_by": "A search of 3,682 trials on interatomic potentials, ranked by the learned PET-MAD, varied the grains' slide, the boundary's number of atoms and its repeat, at the crystal's composition. r²SCAN relaxed the lowest candidates, and this is the lowest of those that ended soundly, or the simplest that ties with it."}, "in_the_perfect_crystal": [{"form": "in place of Mo", "r²SCAN": {"site_without_the_guest": {"neighbours": "14 Mo at a mean 2.91 Å", "Voronoi_volume_A3": 15.6}, "guest_to_neighbours_A": {"Mo": [2.75, 2.75, 2.75, 2.75, 2.75, 2.75, 2.75, 2.75, 3.16, 3.16, 3.16, 3.16, 3.16, 3.16]}, "guest_Voronoi_volume_A3": 15.9, "largest_move_of_the_host_A": 0.02, "guest_Bader_charge_e": 0.69}}], "at_the_boundary": [{"form": "in place of Mo, on the plane (the roomiest site)", "such_places_per_nm2": 8.22, "r²SCAN": {"site_without_the_guest": {"neighbours": "14 Mo at a mean 2.94 Å", "Voronoi_volume_A3": 16.2}, "guest_to_neighbours_A": {"Mo": [2.75, 2.76, 2.78, 2.78, 2.79, 2.79, 2.79, 2.8, 3.17, 3.18, 3.18, 3.18, 3.19, 3.2]}, "guest_Voronoi_volume_A3": 16.6, "largest_move_of_the_host_A": 0.04, "guest_Bader_charge_e": 0.69, "segregation_energy_eV": 0.04}}, {"form": "in place of Mo, 2.6 Å from the plane (the tightest site)", "such_places_per_nm2": 16.45, "r²SCAN": {"site_without_the_guest": {"neighbours": "14 Mo at a mean 2.91 Å", "Voronoi_volume_A3": 15.6}, "guest_to_neighbours_A": {"Mo": [2.73, 2.73, 2.74, 2.74, 2.75, 2.76, 2.76, 2.79, 3.15, 3.15, 3.15, 3.16, 3.17, 3.19]}, "guest_Voronoi_volume_A3": 15.9, "largest_move_of_the_host_A": 0.03, "guest_Bader_charge_e": 0.68, "segregation_energy_eV": 0.08}}, {"form": "in place of Mo, 1.4 Å from the plane", "such_places_per_nm2": 16.45, "r²SCAN": {"site_without_the_guest": {"neighbours": "13 Mo at a mean 2.89 Å", "Voronoi_volume_A3": 15.9}, "guest_to_neighbours_A": {"Mo": [2.73, 2.74, 2.74, 2.74, 2.75, 2.76, 2.79, 2.8, 3.14, 3.16, 3.17, 3.17, 3.17]}, "guest_Voronoi_volume_A3": 16.3, "largest_move_of_the_host_A": 0.06, "guest_Bader_charge_e": 0.64, "segregation_energy_eV": 0.11}}], "lowest_form": {"segregation_energy_eV": {"r²SCAN": 0.04, "PBEsol": 0.05, "RPBE": 0.04}, "agreement": "In r²SCAN, PBEsol and RPBE the value is within 0.05 eV of zero."}, "cohesion": {"method": "The cell is parted at the weakest cut that was found for the clean boundary (others may be as weak) by 13 Å of vacuum, with a dipole correction, and relaxed. The change in the work of separation is the guest's energy on the faces less that in its lowest form at the boundary (Rice and Wang's measure), so a positive one strengthens it and a negative one embrittles it. This is ideal brittle parting, with no plasticity, and it matters only as far as the guest gathers there. r²SCAN relaxed 3 of the potential's forms on the faces.", "lab_check": "This sort passed its lab check, of the sign of a guest's effect on cohesion in metals. Most of those measurements are loose, and the size of the change is unchecked.", "with_the_guest_in_its_lowest_form_on_or_just_under_either_face": {"form": "in place of Mo, in the outermost plane of a face", "r²SCAN": {"site_without_the_guest": {"neighbours": "8 Mo at a mean 2.80 Å"}, "guest_to_neighbours_A": {"Mo": [2.63, 2.72, 2.72, 2.75, 2.76, 3.09, 3.1, 3.13]}, "largest_move_of_the_host_A": 0.03, "guest_Bader_charge_e": 0.38, "change_in_work_function_eV": -0.1, "segregation_energy_eV": -0.11}, "change_in_work_of_separation_eV_per_guest": {"r²SCAN": -0.15, "PBEsol": -0.18, "RPBE": -0.11}, "at_this_coverage": {"r²SCAN": {"J_m2": -0.03, "percent_of_the_clean_work": -0.6}}, "agreement": "The methods agree on the sign. In r²SCAN, PBEsol and RPBE it lowers the work of separation of the boundary. They span 0.07 eV, or 39% of the largest."}, "with_the_guest_left_where_that_cut_finds_it": "the same form"}, "structure": {"about": "The lowest form at the boundary, relaxed in r²SCAN, in Å, from the guest outwards. The boundary is normal to z.", "cell": [[8.912, 0.0, 0.0], [4.456, 8.186, 0.0], [0.0, 0.0, 25.87]], "atoms": "Nb 0.00 0.00 0.00; Mo 0.00 -2.75 0.00; Mo 0.00 2.76 0.00; Mo 0.00 -0.91 2.63; Mo 0.00 -0.90 -2.63; Mo 2.24 0.94 1.37; Mo -2.25 0.94 1.37; Mo -2.24 0.94 -1.37; Mo 2.25 0.94 -1.37; Mo -2.23 -1.80 -1.36; Mo 2.23 -1.80 -1.37; Mo 2.23 -1.81 1.36; Mo -2.23 -1.81 1.36; Mo 0.00 1.83 2.62; Mo 0.00 1.83 -2.62; Mo 4.45 0.00 0.00; Mo 0.00 -3.63 -2.62; Mo 0.00 -3.63 2.62; Mo 2.23 3.66 1.36; Mo -2.23 3.66 1.36; Mo -2.23 0.03 3.90; Mo -2.23 0.03 -3.91; Mo 2.23 0.03 3.90; Mo -2.23 3.66 -1.36; Mo 2.23 3.66 -1.36; Mo 2.24 0.03 -3.91; Mo -4.46 -2.72 0.00; Mo 4.46 2.74 0.00; Mo -2.23 -2.70 -3.90; Mo -4.45 -0.90 -2.62; Mo -2.23 -2.71 3.90; Mo -4.45 -0.91 2.62; Mo 2.23 -2.71 3.90; Mo 2.24 -2.70 -3.90; Mo 0.00 0.93 5.18; Mo 0.01 0.94 -5.19; Mo -2.22 2.76 3.91; Mo -2.22 2.76 -3.91; Mo 2.23 2.76 3.91; Mo 2.23 2.76 -3.91; Mo 4.46 1.83 2.61; Mo 0.00 -1.80 5.18; Mo 0.01 -1.79 -5.18; Mo 4.46 1.83 -2.61; Mo -4.45 -3.63 -2.62; Mo -4.45 -3.63 2.62; Mo 0.00 3.66 5.18; Mo 0.01 3.66 -5.19; Mo 4.46 0.93 5.18; Mo -2.22 -0.89 6.47; Mo -2.22 -0.89 -6.47; Mo 2.23 -0.89 6.47; Mo 4.46 0.93 -5.18; Mo 2.23 -0.89 -6.47; Mo -4.45 -1.80 5.18; Mo -4.45 -1.79 -5.18; Mo -2.22 1.84 6.47; Mo 2.23 1.84 6.47; Mo -2.22 1.84 -6.47; Mo 2.23 1.84 -6.47; Mo -2.22 -3.62 6.47; Mo -2.22 -3.61 -6.47; Mo 2.23 -3.62 6.47; Mo 2.23 -3.61 -6.47; Mo 4.46 3.66 5.18; Mo 4.46 3.66 -5.18; Mo 0.01 0.02 7.76; Mo 0.01 0.02 -7.76; Mo 0.01 -2.71 7.76; Mo 0.01 -2.71 -7.76; Mo 0.01 2.75 7.76; Mo 0.01 2.75 -7.76; Mo 4.46 0.02 7.76; Mo 4.46 0.02 -7.76; Mo -4.45 -2.71 7.76; Mo -4.45 -2.71 -7.76; Mo -2.22 0.92 9.04; Mo 2.23 0.92 9.04; Mo -2.22 0.92 -9.04; Mo 2.23 0.92 -9.04; Mo 4.46 2.75 7.76; Mo 4.46 2.75 -7.76; Mo -2.22 -1.81 9.04; Mo 2.23 -1.81 9.04; Mo -2.22 -1.80 -9.04; Mo 2.23 -1.80 -9.04; Mo -2.22 3.65 9.04; Mo 2.23 3.65 9.04; Mo -2.22 3.65 -9.04; Mo 2.23 3.65 -9.04; Mo 0.01 -0.88 10.32; Mo 0.01 -0.88 -10.33; Mo 0.01 1.85 10.32; Mo 0.01 1.85 -10.33; Mo 0.01 -3.61 10.32; Mo 0.01 -3.61 -10.33; Mo -4.45 -0.88 10.32; Mo -4.45 -0.88 -10.33; Mo 4.46 1.85 10.32; Mo 4.46 1.85 -10.33; Mo -2.22 0.02 11.58; Mo 2.24 0.02 11.58; Mo -2.22 0.02 -11.58; Mo 2.24 0.02 -11.58; Mo -4.45 -3.61 10.32; Mo -4.45 -3.61 -10.33; Mo -2.22 -2.71 11.58; Mo 2.24 -2.71 11.58; Mo -2.22 -2.71 -11.58; Mo 2.24 -2.71 -11.58; Mo -2.22 2.75 11.58; Mo 2.24 2.75 11.58; Mo -2.22 2.75 -11.58; Mo 2.24 2.75 -11.58; Mo 0.01 0.95 12.93; Mo 0.01 -1.78 12.93; Mo 0.01 3.67 12.93; Mo 4.47 0.95 12.93; Mo -4.45 -1.78 12.93; Mo 4.47 3.67 12.93"}, "run_times": ["relaxations with the learned potential PET-MAD, which propose the guest's sites, 3 runs (120 to 128 atoms): 55 to 208 s each on 16 vCPUs (AMD EPYC).", "r²SCAN relaxation, 9 runs (120 to 129 atoms): 177 to 837 s each on 8 vCPUs (AMD EPYC).", "r²SCAN single point, with a search for lower electronic states, in the DFT code, 6 runs (120 to 128 atoms): 340 to 1,029 s each on 16 vCPUs (AMD EPYC, Intel Xeon).", "PBEsol stresses of the perfect crystal, for its lattice, in the DFT code (1 atoms): 5 s on 16 vCPUs (AMD EPYC).", "PBEsol single point, with a search for lower electronic states, in the DFT code, 3 runs (120 to 128 atoms): 23 to 33 s each on one H200.", "PBEsol single point, with a search for lower electronic states, in the DFT code, 3 runs (120 to 128 atoms): 144 to 386 s each on 16 vCPUs (AMD EPYC).", "RPBE stresses of the perfect crystal, for its lattice, in the DFT code (1 atoms): 4 s on 16 vCPUs (AMD EPYC).", "RPBE single point, with a search for lower electronic states, in the DFT code, 3 runs (120 to 128 atoms): 28 to 29 s each on one H200.", "RPBE single point, with a search for lower electronic states, in the DFT code, 3 runs (120 to 128 atoms): 100 to 484 s each on 16 vCPUs (AMD EPYC, Intel Xeon).", "r²SCAN relaxation, in which at least one calculation stopped for want of memory, 5 runs: 344 to 771 s each on 8 vCPUs (AMD EPYC, Intel Xeon).", "r²SCAN relaxation, 3 runs (120 atoms): 177 to 372 s each on 16 vCPUs (AMD EPYC).", "r²SCAN relaxation, 2 runs (120 atoms): 13 to 15 s each on one H200.", "r²SCAN single point, with a search for lower electronic states, in the DFT code, 3 runs (120 atoms): 67 to 76 s each on one H200."]}